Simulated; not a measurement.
{"series": "N replaced by 3 X (1.5 per nm², or 1/3 for each (1×1) cell of the unreconstructed face), on bare β-Si₃N₄(10-10)", "what_changes": "the halogen X", "about": "These values are gathered from the members' own records, and the series may have further members that aren't given here. A pair of members is compared in the methods that have both. The methods disagree on it if two put it in opposite orders, each by more than any stated margin, and it's otherwise too close to tell if one is within that margin. Signs are counted likewise. A percentage is null where the mean size is within the margin. Agreement between methods doesn't show that they're right.", "quantities": [{"quantity": "the mean energy of N(surface) + 3 HX(g) → 3 X(surface) + NH₃(g), in eV", "methods_and_checks": ["r²SCAN+rVV10, on the lowest structures that a search on learned potentials and DFT's relaxations found. A mean or a change counts from the starting surface. RPBE, rev-vdW-DF2 and HSE06 are single points on the r²SCAN+rVV10 structures and lattice, and of those only rev-vdW-DF2 has dispersion. The cell keeps the untreated lattice, so a modified layer can be strained. Energies have no zero-point, thermal or spin–orbit terms, and none is a barrier. These values haven't been checked against measurements."], "members": [{"member": "F", "note": "Back bonds broken in the cell, besides those of the atoms that were exchanged: 3. Added atoms that lie beneath a neighbour: 0.", "r²SCAN+rVV10": -7.94, "RPBE": -6.92, "rev-vdW-DF2": -7.27, "HSE06": -7.54}, {"member": "Cl", "note": "Back bonds broken in the cell, besides those of the atoms that were exchanged: 3. Added atoms that lie beneath a neighbour: 0.", "r²SCAN+rVV10": -5.8, "RPBE": -4.65, "rev-vdW-DF2": -5.38, "HSE06": -5.41}, {"member": "Br", "note": "Back bonds broken in the cell, besides those of the atoms that were exchanged: 6. Added atoms that lie beneath a neighbour: 0. Atoms other than H, N, O, S and halogens that lie over 1.2 Å from the starting places that they best match: 2 Si (up to 2.7 Å). New bonds among the surface's own atoms: 5 Si–N.", "r²SCAN+rVV10": -5.51, "RPBE": -4.73, "rev-vdW-DF2": -5.24, "HSE06": -5.17}], "agreement": {"margin": 0.03, "all methods": {"on_each_member's_sign": {"agree": 3, "disagree": 0}, "on_each_pair's_order": {"agree": 2, "disagree": 1}}, "RPBE against r²SCAN+rVV10": {"on_each_member's_sign": {"agree": 3, "disagree": 0}, "on_each_pair's_order": {"agree": 2, "disagree": 1}, "mean_difference": 0.983, "mean_absolute_difference_as_percent_of_the_mean_size": 15.3, "mean_absolute_difference_in_changes_between_members_as_percent_of_their_mean_size": 15.2}, "rev-vdW-DF2 against r²SCAN+rVV10": {"on_each_member's_sign": {"agree": 3, "disagree": 0}, "on_each_pair's_order": {"agree": 3, "disagree": 0}, "mean_difference": 0.453, "mean_absolute_difference_as_percent_of_the_mean_size": 7.1, "mean_absolute_difference_in_changes_between_members_as_percent_of_their_mean_size": 16.5}, "HSE06 against r²SCAN+rVV10": {"on_each_member's_sign": {"agree": 3, "disagree": 0}, "on_each_pair's_order": {"agree": 3, "disagree": 0}, "mean_difference": 0.377, "mean_absolute_difference_as_percent_of_the_mean_size": 5.9, "mean_absolute_difference_in_changes_between_members_as_percent_of_their_mean_size": 2.5}}}, {"quantity": "the rise of the vacuum level over the slab's inside, in eV", "methods_and_checks": ["r²SCAN+rVV10, on the lowest structures that a search on learned potentials and DFT's relaxations found. A mean or a change counts from the starting surface. RPBE, rev-vdW-DF2 and HSE06 are single points on the r²SCAN+rVV10 structures and lattice, and of those only rev-vdW-DF2 has dispersion. The cell keeps the untreated lattice, so a modified layer can be strained. Energies have no zero-point, thermal or spin–orbit terms, and none is a barrier. These values haven't been checked against measurements. A rebuilt layer's shift of levels depends on the structure that its search ended in, which all the methods share. In 76 such layers a second search moved it by a mean 22% (0.24 eV) in r²SCAN+rVV10, and by up to 2 eV, with a change of sign. It moved 78 plain overlayers' shifts by a mean 4%, and seven of those by 0.05 to 0.5 eV."], "members": [{"member": "F", "r²SCAN+rVV10": 0.39, "RPBE": 0.4, "rev-vdW-DF2": 0.38, "HSE06": 0.43}, {"member": "Cl", "r²SCAN+rVV10": -0.08, "RPBE": -0.03, "rev-vdW-DF2": -0.1, "HSE06": -0.07}, {"member": "Br", "r²SCAN+rVV10": -0.09, "RPBE": -0.07, "rev-vdW-DF2": -0.16, "HSE06": -0.09}], "agreement": {"margin": 0.03, "all methods": {"on_each_member's_sign": {"agree": 2, "disagree": 0, "too_close_to_tell": 1}, "on_each_pair's_order": {"agree": 2, "disagree": 0, "too_close_to_tell": 1}}, "RPBE against r²SCAN+rVV10": {"on_each_member's_sign": {"agree": 2, "disagree": 0, "too_close_to_tell": 1}, "on_each_pair's_order": {"agree": 2, "disagree": 0, "too_close_to_tell": 1}, "mean_difference": 0.0267, "mean_absolute_difference_as_percent_of_the_mean_size": 14.3, "mean_absolute_difference_in_changes_between_members_as_percent_of_their_mean_size": 8.3}, "rev-vdW-DF2 against r²SCAN+rVV10": {"on_each_member's_sign": {"agree": 3, "disagree": 0}, "on_each_pair's_order": {"agree": 2, "disagree": 0, "too_close_to_tell": 1}, "mean_difference": -0.0333, "mean_absolute_difference_as_percent_of_the_mean_size": 17.9, "mean_absolute_difference_in_changes_between_members_as_percent_of_their_mean_size": 12.5}, "HSE06 against r²SCAN+rVV10": {"on_each_member's_sign": {"agree": 3, "disagree": 0}, "on_each_pair's_order": {"agree": 2, "disagree": 0, "too_close_to_tell": 1}, "mean_difference": 0.0167, "mean_absolute_difference_as_percent_of_the_mean_size": 8.9, "mean_absolute_difference_in_changes_between_members_as_percent_of_their_mean_size": 8.3}}}, {"quantity": "the energy to take off SiX₄(g), in eV", "methods_and_checks": ["r²SCAN+rVV10. Each value is one local removal from the lowest structure that a search found, with ligands from within 5 Å. What stays behind was only relaxed, so a value is an upper bound, and can jump by several eV between members with the atom that was within reach and how well its hole heals. All the methods share those structures, so their agreement doesn't make such a jump a trend in etching. None has been checked against a measurement. RPBE, rev-vdW-DF2 and HSE06 are single points on the r²SCAN+rVV10 structures and lattice, and of those only rev-vdW-DF2 has dispersion. The cell keeps the untreated lattice, so a modified layer can be strained. Energies have no zero-point, thermal or spin–orbit terms, and none is a barrier."], "members": [{"member": "F", "note": "Bonds cut: 5 Si–F and 3 Si–N. It had 1 of its 4 ligands, and took 3 from other atoms.", "r²SCAN+rVV10": 10.5, "RPBE": 8.15, "rev-vdW-DF2": 9.58, "HSE06": 10.01}, {"member": "Cl", "note": "Bonds cut: 3 Si–N and 5 Si–Cl. It had 1 of its 4 ligands, and took 3 from other atoms.", "r²SCAN+rVV10": 9.51, "RPBE": 6.56, "rev-vdW-DF2": 8.74, "HSE06": 8.82}, {"member": "Br", "note": "Bonds cut: 3 Si–N and 3 Si–Br. It had 1 of its 4 ligands, and took 3 from other atoms.", "r²SCAN+rVV10": 9.12, "RPBE": 6.94, "rev-vdW-DF2": 8.69, "HSE06": 8.55}], "agreement": {"margin": 0.03, "all methods": {"on_each_member's_sign": {"agree": 3, "disagree": 0}, "on_each_pair's_order": {"agree": 2, "disagree": 1}}, "RPBE against r²SCAN+rVV10": {"on_each_member's_sign": {"agree": 3, "disagree": 0}, "on_each_pair's_order": {"agree": 2, "disagree": 1}, "mean_difference": -2.49, "mean_absolute_difference_as_percent_of_the_mean_size": 25.7, "mean_absolute_difference_in_changes_between_members_as_percent_of_their_mean_size": 55.8}, "rev-vdW-DF2 against r²SCAN+rVV10": {"on_each_member's_sign": {"agree": 3, "disagree": 0}, "on_each_pair's_order": {"agree": 3, "disagree": 0}, "mean_difference": -0.707, "mean_absolute_difference_as_percent_of_the_mean_size": 7.3, "mean_absolute_difference_in_changes_between_members_as_percent_of_their_mean_size": 35.5}, "HSE06 against r²SCAN+rVV10": {"on_each_member's_sign": {"agree": 3, "disagree": 0}, "on_each_pair's_order": {"agree": 3, "disagree": 0}, "mean_difference": -0.583, "mean_absolute_difference_as_percent_of_the_mean_size": 6.0, "mean_absolute_difference_in_changes_between_members_as_percent_of_their_mean_size": 14.5}}}]}